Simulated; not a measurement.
{"subject": "Segregation of Pd to the Σ13 (510)[001] symmetric tilt boundary of Mo (bcc)", "series": ["Guests at the Σ13 (510)[001] symmetric tilt boundary of Mo (bcc), in which the guest changes", "Pd at the grain boundaries of Mo (bcc), in which the boundary changes", "Pd at the Σ13 (510)[001] symmetric tilt boundary of bcc metals, in which the host changes"], "method": "Plane-wave PAW r²SCAN, at a cutoff of 450 eV, with no spin–orbit coupling, zero-point energy or entropy. The periodic cell has 126 sites and one guest for every 0.76 nm² of the boundary, 9.3 Å from its images. Its size is fixed, and its second boundary, whose atoms are held, is 13.2 Å away. The learned potential PET-MAD proposed forms at the boundary from 22 starts. r²SCAN relaxed 6 of those forms, mostly the likeliest to be lowest. The perfect crystal, in a cell of 128 sites, was searched likewise. The starts had the guest both on sites and in holes, and an atom that it replaces goes to the perfect crystal. A guest beside a vacancy wasn't tried, and a large one may lie lower there. Relaxations ran to 0.015 eV/Å, looser than the program's default, on 6 k-points with a Gaussian smearing of 0.25 eV. Each energy is a single point on 30 k-points, at a smearing of 0.15 eV, with a search for lower electronic states, extrapolated to no smearing. In those the program solves a few k-points and interpolates to the rest, which isn't its default, and the search's trials take a coarser mesh. The other cells' meshes are about as dense. The other methods are such single points on r²SCAN's lowest structures, scaled to their own volume of Mo: PBEsol (360 eV, lengths × 0.9932) and RPBE (360 eV, lengths × 1.008). Neighbours are an element's atoms up to 1.25 times as far as its nearest. A segregation energy is a form's energy less that of the guest's lowest form in the perfect crystal, so a negative one means that the boundary binds it. Whether the guest would dissolve or precipitate isn't tested.", "known_errors": "In our tests on 14 cases in metals, twice the area moved the lowest segregation energy by 0.04 eV on average (6% of the mean size, and at most 0.20 eV), and the change in the work of separation by 0.05 eV on average (5% of the mean size, and at most 0.39 eV). Harder searches on other potentials found a form over 0.05 eV lower, in the bulk or at the boundary, in none of 40 random cases, and on the faces in 1 of 40.", "lab_check": "This sort missed its lab check, of segregation energies in metals. Differences between guests' enthalpies in one metal were off by 0.43 eV, or 139% of their measured size. The median of three of our higher-energy boundaries stood for a polycrystal. Ours is the lowest site's energy at 0 K, while a measurement is made hot, and averages over many sites.", "clean_boundary": {"method": "r²SCAN", "crystal": "bcc", "sigma": 13, "disorientation_deg": 22.62, "energy_J_m2": 1.951, "excess_volume_A": 0.21, "work_of_separation_J_m2": 4.9, "roomiest_hole_radius_A": 2.31, "roomiest_hole_radius_in_the_bulk_A": 1.76, "repeat_in_coincidence_cells": 1, "found_by": "A search of 3,068 trials on interatomic potentials, ranked by the learned PET-MAD, varied the grains' slide, the boundary's number of atoms and its repeat, at the crystal's composition. r²SCAN relaxed the lowest candidates, and this is the lowest of those that ended soundly, or the simplest that ties with it."}, "in_the_perfect_crystal": [{"form": "in place of Mo", "r²SCAN": {"site_without_the_guest": {"neighbours": "14 Mo at a mean 2.91 Å", "Voronoi_volume_A3": 15.6}, "guest_to_neighbours_A": {"Mo": [2.78, 2.78, 2.78, 2.78, 2.78, 2.78, 2.78, 2.78, 3.1, 3.1, 3.1, 3.1, 3.1, 3.11]}, "guest_Voronoi_volume_A3": 16.1, "largest_move_of_the_host_A": 0.05, "guest_Bader_charge_e": -0.88}}], "at_the_boundary": [{"form": "in place of Mo, on the plane (the roomiest site)", "such_places_per_nm2": 3.95, "r²SCAN": {"site_without_the_guest": {"neighbours": "15 Mo at a mean 3.09 Å", "Voronoi_volume_A3": 18.9}, "guest_to_neighbours_A": {"Mo": [2.88, 2.88, 2.89, 2.9, 3.05, 3.05, 3.05, 3.05, 3.05, 3.06, 3.1, 3.11, 3.38]}, "guest_Voronoi_volume_A3": 19.2, "largest_move_of_the_host_A": 0.06, "guest_Bader_charge_e": -0.71, "segregation_energy_eV": -0.97}}, {"form": "in place of Mo, 1.3 Å from the plane", "such_places_per_nm2": 7.9, "r²SCAN": {"site_without_the_guest": {"neighbours": "10 Mo at a mean 2.78 Å", "Voronoi_volume_A3": 16.1}, "guest_to_neighbours_A": {"Mo": [2.54, 2.64, 2.64, 2.67, 2.67, 2.78, 2.78, 2.86, 3.11, 3.13]}, "guest_Voronoi_volume_A3": 16.2, "largest_move_of_the_host_A": 0.08, "guest_Bader_charge_e": -0.93, "segregation_energy_eV": -0.9}}, {"form": "in place of Mo, 2.2 Å from the plane", "such_places_per_nm2": 7.9, "r²SCAN": {"site_without_the_guest": {"neighbours": "12 Mo at a mean 2.89 Å", "Voronoi_volume_A3": 16.5}, "guest_to_neighbours_A": {"Mo": [2.69, 2.7, 2.71, 2.71, 2.74, 2.85, 2.87, 3.04, 3.05, 3.12, 3.12, 3.32]}, "guest_Voronoi_volume_A3": 17.0, "largest_move_of_the_host_A": 0.17, "guest_Bader_charge_e": -0.89, "segregation_energy_eV": -0.74}}, {"form": "in place of Mo, 1.6 Å from the plane", "such_places_per_nm2": 7.9, "r²SCAN": {"site_without_the_guest": {"neighbours": "14 Mo at a mean 2.93 Å", "Voronoi_volume_A3": 16.0}, "guest_to_neighbours_A": {"Mo": [2.71, 2.71, 2.74, 2.75, 2.8, 2.88, 2.88, 2.95, 2.96, 3.11, 3.12, 3.12, 3.29, 3.37]}, "guest_Voronoi_volume_A3": 16.6, "largest_move_of_the_host_A": 0.17, "guest_Bader_charge_e": -0.85, "segregation_energy_eV": -0.38}}, {"form": "in place of Mo, on the plane (the tightest site)", "such_places_per_nm2": 3.95, "r²SCAN": {"site_without_the_guest": {"neighbours": "13 Mo at a mean 2.84 Å", "Voronoi_volume_A3": 15.0}, "guest_to_neighbours_A": {"Mo": [2.69, 2.69, 2.69, 2.69, 2.76, 2.76, 2.77, 2.77, 2.93, 2.93, 3.09, 3.14, 3.14]}, "guest_Voronoi_volume_A3": 15.4, "largest_move_of_the_host_A": 0.09, "guest_Bader_charge_e": -0.94, "segregation_energy_eV": -0.34}}, {"form": "in place of Mo, 3.0 Å from the plane", "such_places_per_nm2": 7.9, "r²SCAN": {"site_without_the_guest": {"neighbours": "14 Mo at a mean 2.90 Å", "Voronoi_volume_A3": 15.4}, "guest_to_neighbours_A": {"Mo": [2.68, 2.69, 2.74, 2.74, 2.76, 2.77, 2.86, 2.86, 2.89, 2.92, 3.07, 3.13, 3.13]}, "guest_Voronoi_volume_A3": 15.7, "largest_move_of_the_host_A": 0.09, "guest_Bader_charge_e": -0.89, "segregation_energy_eV": -0.33}}], "lowest_form": {"segregation_energy_eV": {"r²SCAN": -0.97, "PBEsol": -0.91, "RPBE": -0.97}, "agreement": "The methods agree on the sign. In r²SCAN, PBEsol and RPBE the boundary binds the guest. They span 0.06 eV, or 6% of the largest."}, "cohesion": {"method": "The cell is parted at the weakest cut that was found for the clean boundary (others may be as weak) by 13 Å of vacuum, with a dipole correction, and relaxed. The change in the work of separation is the guest's energy on the faces less that in its lowest form at the boundary (Rice and Wang's measure), so a positive one strengthens it and a negative one embrittles it. This is ideal brittle parting, with no plasticity, and it matters only as far as the guest gathers there. r²SCAN relaxed 3 of the potential's forms on the faces.", "lab_check": "This sort passed its lab check, of the sign of a guest's effect on cohesion in metals. Most of those measurements are loose, and the size of the change is unchecked.", "with_the_guest_in_its_lowest_form_on_or_just_under_either_face": {"form": "in place of Mo, 0.5 Å beneath the outermost plane of a face, though open to the vacuum", "r²SCAN": {"site_without_the_guest": {"neighbours": "9 Mo at a mean 2.90 Å"}, "guest_to_neighbours_A": {"Mo": [2.69, 2.69, 2.71, 2.71, 3.05, 3.08, 3.08, 3.12, 3.14]}, "largest_move_of_the_host_A": 0.11, "guest_Bader_charge_e": -0.75, "change_in_work_function_eV": 0.04, "segregation_energy_eV": -2.25}, "change_in_work_of_separation_eV_per_guest": {"r²SCAN": -1.28, "PBEsol": -1.2, "RPBE": -1.18}, "at_this_coverage": {"r²SCAN": {"J_m2": -0.27, "percent_of_the_clean_work": -5.5}}, "agreement": "The methods agree on the sign. In r²SCAN, PBEsol and RPBE it lowers the work of separation of the boundary. They span 0.10 eV, or 8% of the largest."}, "with_the_guest_left_where_that_cut_finds_it": "the same form"}, "structure": {"about": "The lowest form at the boundary, relaxed in r²SCAN, in Å, from the guest outwards. The boundary is normal to z.", "cell": [[4.726, 8.033, 0.0], [-4.726, 8.033, 0.0], [0.0, 0.0, 26.383]], "atoms": "Pd 0.00 0.00 0.00; Mo 1.56 0.91 -2.24; Mo -1.57 0.91 2.24; Mo 1.58 0.91 2.24; Mo -1.59 0.91 -2.24; Mo -0.02 2.77 -1.26; Mo 0.01 2.77 1.26; Mo 1.57 -2.05 -1.62; Mo 1.58 -2.05 1.62; Mo -1.58 -2.05 1.62; Mo -1.59 -2.05 -1.62; Mo 3.09 -0.27 0.00; Mo -3.10 -0.27 0.00; Mo -0.01 -3.38 0.00; Mo -0.01 -0.87 -3.49; Mo 0.00 -0.88 3.49; Mo -0.01 2.20 -4.18; Mo 0.00 2.20 4.18; Mo 3.14 -0.86 -3.47; Mo 3.15 -0.86 3.47; Mo -3.15 -0.86 3.47; Mo -3.16 -0.86 -3.47; Mo 1.58 4.61 0.00; Mo -1.59 4.62 0.00; Mo -0.01 -3.94 -2.98; Mo 0.00 -3.95 2.98; Mo 1.56 4.08 -2.98; Mo -1.57 4.08 2.98; Mo 1.57 4.08 2.98; Mo -1.58 4.08 -2.98; Mo 1.57 0.37 -5.35; Mo 1.58 0.37 5.35; Mo -1.58 0.37 5.35; Mo -1.59 0.37 -5.35; Mo 1.56 -5.27 -1.26; Mo -1.57 -5.27 1.27; Mo 1.59 -5.27 1.27; Mo -1.60 -5.27 -1.27; Mo 3.15 2.21 -4.18; Mo -3.16 2.21 4.18; Mo 3.16 2.21 4.18; Mo -3.17 2.21 -4.18; Mo 1.57 -2.71 -4.75; Mo 1.58 -2.71 4.75; Mo -1.58 -2.71 4.75; Mo -1.59 -2.71 -4.75; Mo -0.01 5.98 -1.60; Mo 0.00 5.98 1.60; Mo -0.01 -1.49 -6.60; Mo 0.00 -1.49 6.60; Mo 1.56 3.46 -5.99; Mo 1.57 3.46 5.99; Mo -1.58 3.46 5.99; Mo -1.58 3.46 -5.99; Mo -0.01 5.32 -4.74; Mo 0.00 5.32 4.74; Mo -0.01 1.60 -7.21; Mo 0.00 1.60 7.21; Mo -0.01 -7.11 -2.20; Mo 0.00 -7.11 2.20; Mo 3.14 -1.49 -6.60; Mo 3.15 -1.49 6.60; Mo -3.15 -1.49 6.60; Mo -3.16 -1.49 -6.60; Mo 0.00 -4.57 5.99; Mo -0.01 -4.57 -5.99; Mo 3.14 1.60 -7.21; Mo 3.15 1.60 7.21; Mo -3.15 1.60 7.21; Mo -3.16 1.60 -7.21; Mo 1.57 -0.26 -8.46; Mo 1.57 -0.26 8.46; Mo -1.58 -0.26 8.46; Mo -1.58 -0.26 -8.46; Mo 1.57 -3.34 -7.87; Mo 1.57 -3.34 7.87; Mo -1.58 -3.34 -7.87; Mo -1.58 -3.34 7.87; Mo -0.01 4.70 -7.87; Mo 0.00 4.70 7.87; Mo 0.00 -7.67 5.33; Mo -0.01 -7.67 -5.33; Mo 1.57 2.86 -9.02; Mo 1.57 2.86 9.02; Mo -1.58 2.86 9.02; Mo -1.58 2.86 -9.02; Mo -0.01 -2.11 -9.74; Mo 0.00 -2.11 9.74; Mo -0.01 0.97 -10.22; Mo 0.00 0.97 10.22; Mo 0.00 -5.17 9.02; Mo -0.01 -5.17 -9.02; Mo 3.14 -2.11 -9.74; Mo 3.15 -2.11 9.74; Mo -3.15 -2.11 9.74; Mo -3.16 -2.11 -9.74; Mo 3.14 0.97 -10.22; Mo 3.15 0.97 10.22; Mo -3.15 0.98 10.22; Mo -3.16 0.97 -10.22; Mo 0.00 7.77 8.45; Mo -0.01 7.77 -8.45; Mo 1.57 -0.91 -11.59; Mo 1.57 -0.91 11.59; Mo -1.58 -0.91 -11.59; Mo -1.58 -0.91 11.59; Mo -0.01 4.15 -11.00; Mo 0.00 4.15 11.00; Mo 1.57 -3.89 -11.00; Mo 1.57 -3.89 11.00; Mo -1.58 -3.89 -11.00; Mo -1.58 -3.89 11.00; Mo 1.57 2.29 -11.92; Mo 1.57 2.29 11.92; Mo -1.58 2.29 -11.92; Mo -1.58 2.29 11.92; Mo -0.01 0.45 -13.19; Mo -0.01 -5.74 -11.92; Mo -0.01 -5.74 11.92; Mo -0.01 -2.69 -13.19; Mo 3.14 0.45 -13.19; Mo -3.16 0.45 -13.19; Mo -0.01 7.13 -11.59; Mo -0.01 7.13 11.59; Mo 1.57 5.34 -13.19; Mo -1.58 5.34 -13.19"}, "run_times": ["relaxations with the learned potential PET-MAD, which propose the guest's sites, 3 runs (126 to 128 atoms): 87 to 129 s each on 16 vCPUs (AMD EPYC, Intel Xeon).", "r²SCAN relaxation, 12 runs (126 to 129 atoms): 177 to 890 s each on 8 vCPUs (AMD EPYC, Intel Xeon).", "r²SCAN single point, with a search for lower electronic states, in the DFT code, 8 runs (126 to 128 atoms): 340 to 1,283 s each on 16 vCPUs (AMD EPYC, AMD EPYC 9755, Intel Xeon).", "PBEsol stresses of the perfect crystal, for its lattice, in the DFT code (1 atoms): 5 s on 16 vCPUs (AMD EPYC).", "PBEsol single point, with a search for lower electronic states, in the DFT code (128 atoms): 266 s on 16 vCPUs (Intel Xeon).", "PBEsol single point, with a search for lower electronic states, in the DFT code (128 atoms): 25 s on one H200.", "RPBE stresses of the perfect crystal, for its lattice, in the DFT code (1 atoms): 4 s on 16 vCPUs (AMD EPYC).", "RPBE single point, with a search for lower electronic states, in the DFT code (128 atoms): 172 s on 16 vCPUs (AMD EPYC).", "RPBE single point, with a search for lower electronic states, in the DFT code (128 atoms): 15 s on one H200.", "r²SCAN single point, with a search for lower electronic states, in the DFT code, 2 runs (126 atoms): 40 to 65 s each on one H200.", "PBEsol single point, with a search for lower electronic states, in the DFT code, 4 runs (126 atoms): 23 to 31 s each on one H100.", "RPBE single point, with a search for lower electronic states, in the DFT code, 4 runs (126 atoms): 24 to 38 s each on one H100.", "r²SCAN relaxation (126 atoms): 16 s on one H200.", "r²SCAN relaxation, 4 runs (126 to 127 atoms): 17 to 29 s each on one H100.", "r²SCAN single point, with a search for lower electronic states, in the DFT code, 2 runs (126 atoms): 74 to 80 s each on one H100."]}